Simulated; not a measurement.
{"series": "Mo clusters on bare TiN(100)", "what_changes": "the number of atoms", "about": "These values are gathered from the members' own records, and the series may have further members that aren't given here. A pair of members is compared in the methods that have both. The methods disagree on it if two put it in opposite orders, each by more than any stated margin, and it's otherwise too close to tell if one is within that margin. Signs are counted likewise. A percentage is null where the mean size is within the margin. Agreement between methods doesn't show that they're right.", "quantities": [{"quantity": "binding of the last atom, against a lone adatom, in eV", "methods_and_checks": ["Slab DFT in our DFT code, on the lowest flat and heaped clusters that a search with learned potentials and DFT found. Each semilocal method relaxed those, and any hybrid's or VASP's values are single points. A positive binding is a gain. One that breaks or much stretches a bond of the slab counts as reacted, and is used only where no other was found, or where most clusters react. A cluster is heaped if an atom sits on top of others, or stands over 1.2 Å above one and clearly further from the slab, so an upright one counts. Any other is called flat, and can be tilted, puckered or even three-dimensional. Either may be a saddle. This method missed our own marks against measurements. In r²SCAN+rVV10, dimers' binding on metals had a median error of 47% (0.09 eV; always guessing the measured median gives 34%), too strong in 6 of 14, with the right sign in 10 of 11 changes over 0.1 eV. Lone atoms' binding, nearly all on metals, had a median error of 26% (0.53 eV; always guessing the measured median gives 15%), too strong in 21 of 26, with the right sign in 48 of 62 changes over 0.1 eV. Whether the flat cluster of six is the lower gave the observed wetting in 50 of 59 pairs, and wrongly said 'wets' in 9 and 'does not wet' in 0, while guessing that metals alone are wetted gets 50. No nitride, silica or passivated face was among these. The search can miss a form's lowest cluster, and the slab, its mesh or a sheet's cell can be too small. A search of twice the effort from another seed, on 25 random pairs whose surface mostly stays intact, ended over 0.1 eV lower for 8 of 129 structures and as much higher for 1 (by at most 1.2 eV, or 11% of that one's binding against free atoms). It found 6 forms that the first hadn't, and missed 3. With a denser mesh (and a metal one layer thicker) or a wider sheet, the binding per atom of 12 clusters of four against free atoms moved by at most 0.09 eV (2%). Heaped less flat moved by at most 0.11 eV (10% of its mean size), but for one case whose new search missed the lowest heap, by 2.0 eV."], "members": [{"member": "2 atoms", "r²SCAN+rVV10": 2.3, "RPBE": 2.56, "PBEsol": 2.85}, {"member": "3 atoms", "r²SCAN+rVV10": 2.08, "RPBE": 2.05, "PBEsol": 2.33}, {"member": "4 atoms", "r²SCAN+rVV10": 3.46, "RPBE": 3.41, "PBEsol": 3.83}, {"member": "5 atoms", "note": "Its own record lists doubts.", "r²SCAN+rVV10": 2.01, "RPBE": 2.33, "PBEsol": 2.28}, {"member": "6 atoms", "note": "Its own record lists doubts.", "r²SCAN+rVV10": 2.74, "RPBE": 2.58, "PBEsol": 2.97}], "agreement": {"margin": 0.05, "all methods": {"on_each_member's_sign": {"agree": 5, "disagree": 0}, "on_each_pair's_order": {"agree": 8, "disagree": 1, "too_close_to_tell": 1}}, "RPBE against r²SCAN+rVV10": {"on_each_member's_sign": {"agree": 5, "disagree": 0}, "on_each_pair's_order": {"agree": 8, "disagree": 1, "too_close_to_tell": 1}, "mean_difference": 0.068, "mean_absolute_difference_as_percent_of_the_mean_size": 6.5, "mean_absolute_difference_in_changes_between_members_as_percent_of_their_mean_size": 35.7}, "PBEsol against r²SCAN+rVV10": {"on_each_member's_sign": {"agree": 5, "disagree": 0}, "on_each_pair's_order": {"agree": 9, "disagree": 0, "too_close_to_tell": 1}, "mean_difference": 0.334, "mean_absolute_difference_as_percent_of_the_mean_size": 13.3, "mean_absolute_difference_in_changes_between_members_as_percent_of_their_mean_size": 21.3}}}, {"quantity": "energy per atom over the bulk metal, in eV", "methods_and_checks": ["Slab DFT in our DFT code, on the lowest flat and heaped clusters that a search with learned potentials and DFT found. Each semilocal method relaxed those, and any hybrid's or VASP's values are single points. A positive binding is a gain. One that breaks or much stretches a bond of the slab counts as reacted, and is used only where no other was found, or where most clusters react. A cluster is heaped if an atom sits on top of others, or stands over 1.2 Å above one and clearly further from the slab, so an upright one counts. Any other is called flat, and can be tilted, puckered or even three-dimensional. Either may be a saddle. This method missed our own marks against measurements. In r²SCAN+rVV10, dimers' binding on metals had a median error of 47% (0.09 eV; always guessing the measured median gives 34%), too strong in 6 of 14, with the right sign in 10 of 11 changes over 0.1 eV. Lone atoms' binding, nearly all on metals, had a median error of 26% (0.53 eV; always guessing the measured median gives 15%), too strong in 21 of 26, with the right sign in 48 of 62 changes over 0.1 eV. Whether the flat cluster of six is the lower gave the observed wetting in 50 of 59 pairs, and wrongly said 'wets' in 9 and 'does not wet' in 0, while guessing that metals alone are wetted gets 50. No nitride, silica or passivated face was among these. The search can miss a form's lowest cluster, and the slab, its mesh or a sheet's cell can be too small. A search of twice the effort from another seed, on 25 random pairs whose surface mostly stays intact, ended over 0.1 eV lower for 8 of 129 structures and as much higher for 1 (by at most 1.2 eV, or 11% of that one's binding against free atoms). It found 6 forms that the first hadn't, and missed 3. With a denser mesh (and a metal one layer thicker) or a wider sheet, the binding per atom of 12 clusters of four against free atoms moved by at most 0.09 eV (2%). Heaped less flat moved by at most 0.11 eV (10% of its mean size), but for one case whose new search missed the lowest heap, by 2.0 eV."], "members": [{"member": "2 atoms", "r²SCAN+rVV10": 2.85, "RPBE": 2.68, "PBEsol": 2.8}, {"member": "3 atoms", "r²SCAN+rVV10": 2.54, "RPBE": 2.42, "PBEsol": 2.5}, {"member": "4 atoms", "r²SCAN+rVV10": 2.03, "RPBE": 1.95, "PBEsol": 1.97}, {"member": "5 atoms", "note": "Its own record lists doubts.", "r²SCAN+rVV10": 2.02, "RPBE": 1.89, "PBEsol": 1.97}, {"member": "6 atoms", "note": "Its own record lists doubts.", "r²SCAN+rVV10": 1.9, "RPBE": 1.8, "PBEsol": 1.85}], "agreement": {"margin": 0.04, "all methods": {"on_each_member's_sign": {"agree": 5, "disagree": 0}, "on_each_pair's_order": {"agree": 9, "disagree": 0, "too_close_to_tell": 1}}, "RPBE against r²SCAN+rVV10": {"on_each_member's_sign": {"agree": 5, "disagree": 0}, "on_each_pair's_order": {"agree": 9, "disagree": 0, "too_close_to_tell": 1}, "mean_difference": -0.12, "mean_absolute_difference_as_percent_of_the_mean_size": 5.3, "mean_absolute_difference_in_changes_between_members_as_percent_of_their_mean_size": 8.7}, "PBEsol against r²SCAN+rVV10": {"on_each_member's_sign": {"agree": 5, "disagree": 0}, "on_each_pair's_order": {"agree": 9, "disagree": 0, "too_close_to_tell": 1}, "mean_difference": -0.05, "mean_absolute_difference_as_percent_of_the_mean_size": 2.2, "mean_absolute_difference_in_changes_between_members_as_percent_of_their_mean_size": 1.7}}}, {"quantity": "heaped less flat, for the whole cluster (positive if flat is lower), in eV", "methods_and_checks": ["Slab DFT in our DFT code, on the lowest flat and heaped clusters that a search with learned potentials and DFT found. Each semilocal method relaxed those, and any hybrid's or VASP's values are single points. A positive binding is a gain. One that breaks or much stretches a bond of the slab counts as reacted, and is used only where no other was found, or where most clusters react. A cluster is heaped if an atom sits on top of others, or stands over 1.2 Å above one and clearly further from the slab, so an upright one counts. Any other is called flat, and can be tilted, puckered or even three-dimensional. Either may be a saddle. This method missed our own marks against measurements. In r²SCAN+rVV10, dimers' binding on metals had a median error of 47% (0.09 eV; always guessing the measured median gives 34%), too strong in 6 of 14, with the right sign in 10 of 11 changes over 0.1 eV. Lone atoms' binding, nearly all on metals, had a median error of 26% (0.53 eV; always guessing the measured median gives 15%), too strong in 21 of 26, with the right sign in 48 of 62 changes over 0.1 eV. Whether the flat cluster of six is the lower gave the observed wetting in 50 of 59 pairs, and wrongly said 'wets' in 9 and 'does not wet' in 0, while guessing that metals alone are wetted gets 50. No nitride, silica or passivated face was among these. The search can miss a form's lowest cluster, and the slab, its mesh or a sheet's cell can be too small. A search of twice the effort from another seed, on 25 random pairs whose surface mostly stays intact, ended over 0.1 eV lower for 8 of 129 structures and as much higher for 1 (by at most 1.2 eV, or 11% of that one's binding against free atoms). It found 6 forms that the first hadn't, and missed 3. With a denser mesh (and a metal one layer thicker) or a wider sheet, the binding per atom of 12 clusters of four against free atoms moved by at most 0.09 eV (2%). Heaped less flat moved by at most 0.11 eV (10% of its mean size), but for one case whose new search missed the lowest heap, by 2.0 eV."], "members": [{"member": "4 atoms", "r²SCAN+rVV10": 2.38, "RPBE": 1.89}, {"member": "5 atoms", "note": "Its own record lists doubts.", "r²SCAN+rVV10": -0.2, "RPBE": -0.54, "PBEsol": -0.26}, {"member": "6 atoms", "note": "Its own record lists doubts.", "r²SCAN+rVV10": 0.5, "RPBE": -0.21, "PBEsol": 0.45}], "agreement": {"margin": 0.05, "all methods": {"on_each_member's_sign": {"agree": 2, "disagree": 1}, "on_each_pair's_order": {"agree": 3, "disagree": 0}}, "RPBE against r²SCAN+rVV10": {"on_each_member's_sign": {"agree": 2, "disagree": 1}, "on_each_pair's_order": {"agree": 3, "disagree": 0}, "mean_difference": -0.513, "mean_absolute_difference_as_percent_of_the_mean_size": 50.0, "mean_absolute_difference_in_changes_between_members_as_percent_of_their_mean_size": 14.3}, "PBEsol against r²SCAN+rVV10": {"on_each_member's_sign": {"agree": 2, "disagree": 0}, "on_each_pair's_order": {"agree": 1, "disagree": 0}, "mean_difference": -0.055, "mean_absolute_difference_as_percent_of_the_mean_size": 15.7, "mean_absolute_difference_in_changes_between_members_as_percent_of_their_mean_size": 1.4}}}]}